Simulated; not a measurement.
{"formula": "Fr2PtS2", "space_group": "Immm", "property": "relaxed structure and formation energy", "method": {"name": "r²SCAN+rVV10", "program": "dft", "known_error": "On compounds with a large volume per atom in our tests, it missed measured formation enthalpies by 0.06 eV per atom and volumes by 1.7% on average."}, "notes": ["A learned potential took the relaxation's first steps, and DFT finished it. No distortion of lower symmetry was looked for, except any that an order of spins or orbitals brings, so the crystal may be unstable against one.", "The values with spin–orbit coupling rest on a further run, with no atom moved. All the others leave it out.", "The hull is built from a list of measured and predicted phases of these elements, in the same method. Most of those were relaxed by a learned potential and then loosely by DFT, which in a few left the potential's cell as it was.", "The formation energy is relative to bcc Fr (a calculated form, as the solid has never been made), fcc Pt and orthorhombic S₈.", "Nearly all the compounds of Fr from which the hull is built are copies of like elements' compounds, so a missing competing phase is likelier than usual.", "Francium has no stable isotope, so this crystal is radioactive.", "The gap in r²SCAN+rVV10 is typically 20 to 30% too narrow, by our tests."], "values": {"formation_energy_eV_per_atom": -1.051, "energy_above_hull_meV_per_atom": 0, "band_gap_eV": 1.41, "gap_is_direct": false, "least_direct_gap_eV": 1.88, "density_g_per_cm3": 7.9, "volume_Å3_per_atom": 29.67, "magnetic_order": "none", "formation_energy_with_spin_orbit_eV_per_atom": -1.045, "band_gap_with_spin_orbit_eV": 1.41, "least_direct_gap_with_spin_orbit_eV": 1.85, "dimensions_of_bonding": 3, "is_polar": false, "nearest_neighbours_Å": {"Pt–S": 2.39, "Fr–S": 3.56}, "neighbours": {"Fr": "6 S (4 at 3.56 and 2 at 3.60 Å)", "Pt": "4 S at 2.39 Å [PtS₄ square, angles 78 to 102°]", "S": "2 Pt at 2.39 Å (102° apart) and 6 Fr (4 at 3.56 and 2 at 3.60 Å)"}, "shortest_distances_of_other_pairs_Å": {"Fr–Fr": 3.73, "Pt–Pt": 3.73, "Fr–Pt": 3.77}, "lowest_mixture_of_other_formulas": [{"formula": "Fr2Pt3S4", "space_group": "Fmmm", "share_of_atoms": 0.6, "formation_energy_eV_per_atom": -0.851, "structure_is_by_analogy": true}, {"formula": "Fr2S", "space_group": "Pnma", "share_of_atoms": 0.4, "formation_energy_eV_per_atom": -1.187, "structure_is_by_analogy": true}], "energy_above_that_mixture_meV_per_atom": -65}, "structure": {"cell": {"a": 3.726, "b": 7.496, "c": 10.622}, "sites": [["Fr", "4i", 0, 0, 0.3082], ["Pt", "2b", 0, 0.5, 0.5], ["S", "4g", 0, 0.2002, 0]], "relaxed_in": "r²SCAN+rVV10", "before_relaxation": {"source": "a guess, made by putting other elements into another crystal's structure, with its cell estimated from like compounds, by learned potentials and a fit to DFT's volumes", "space_group": "Immm", "cell": {"a": 3.759, "b": 7.692, "c": 10.59}, "sites": [["Fr", "4i", 0, 0, 0.3097], ["Pt", "2b", 0, 0.5, 0.5], ["S", "4g", 0, 0.1989, 0]]}}, "notes_on_the_results": {"notes": ["Through its 4 S, Pt shares edges with 2 Pt. That count leaves out Fr.", "Another structure of this formula, one built by analogy with a form of Na₂PtS₂, in space group Cmc2_1, lies 36 meV per atom above the crystal.", "The relaxed crystal is itself among the listed phases, one built by analogy with a form of Rb₂PtS₂.", "No moments survive from a start with parallel spins.", "The band gap is indirect, from Γ to a point near k = (0.29, 0.51, 0). The least direct gap lies at a point near k = (0.5, 0.3, 0.5). Here k is in the reciprocal axes of the conventional cell."]}, "run_times": {"relaxation_and_ground_state": ["The learned potential PET-MAD, first guess at the structure, which DFT may not use (5 atoms): 16 s on 4 vCPUs (AMD EPYC).", "r²SCAN+rVV10 single point, 3 runs (5 atoms): from 27 s (48 k-points) to 32 s (288 k-points) on 4 vCPUs (Intel Xeon), summing to 87 s.", "r²SCAN+rVV10 relaxation (5 atoms, 72 k-points, 6 steps): 61 s on 4 vCPUs (Intel Xeon).", "r²SCAN+rVV10 single point with band energies, 3 runs (5 atoms, 72 k-points): from 14 s (bands at 59 k-points) to 39 s (bands at 94 k-points) on 4 vCPUs (Intel Xeon), summing to 81 s.", "r²SCAN+rVV10+SOC single point with band energies (5 atoms, 48 k-points, bands at 12 k-points): 79 s on 4 vCPUs (Intel Xeon).", "Together these used 22 vCPU-minutes."]}}